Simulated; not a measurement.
{"reaction": "WO2Cl2 + HCOOH → WO(HCOO)(OH)Cl2", "what": "Addition in the gas: the H–HCOO bond of HCOOH adds across W=O, with HCOO going to W.", "abbreviations": {"HCOO": "formate"}, "about": "One reaction of two uncharged molecules in the gas. The first is a precursor for atomic layer or chemical vapour deposition, a fragment of one or the product of its earlier exchanges, and the other a co-reactant, etchant, by-product or radical that it may meet. Such reactions run where doses overlap, and are only analogues of those on a surface. The reaction was listed by rule, so the same pair may react faster in another way, and its molecules may never have been made. Each is taken as a monomer, though some, such as BH3 and many of Al's, dimerise. Formulas show which atoms are joined, and no multiple bonds.", "method": {"program": "PySCF 2.15.1, in Gaussian basis sets with density fitting. Elements beyond Kr have scalar-relativistic core potentials, and lighter ones no relativity.", "search": "The learned potential OrbMol-v2 searched each molecule's shapes, conformers and spins. It sought the path from random guesses with the bonds half made, and by drawing the free molecules together, and followed each saddle down on both sides. Isomers of one complex are taken to interconvert freely.", "structures": "The lowest few forms of each molecule and the lowest path's saddles were relaxed in ωB97X-D3(BJ), in def2-TZVP with def2-SVP on C and H. So were that path's intermediates, and the reactants' complex and the deepest one where the potential binds them by over 34 kJ/mol, in one whole spin. That functional also gave the harmonic vibrations (by finite differences), the dipoles, the Mayer bond orders and the Hirshfeld charges, whose free atoms are spherical, spin-restricted Hartree–Fock ones.", "energies": "Single points on those structures in def2-TZVPD, with no counterpoise correction. ωB97M-V is the main method, and each molecule has the spin that is lowest in it. Open shells are unrestricted, and so is a singlet saddle, pair's complex or molecule with a partly filled d shell, where ωB97X-D3(BJ) finds that lower. Those states were tested for stability only in that functional, from which the others start. The d⁰ molecules of Cr, Ru and Os were tested too, unless a doubt says otherwise, but are taken as open shells only where all four functionals prefer that by 8 kJ/mol or more, since exact exchange favours it. Other singlet molecules are restricted and untested. r²SCAN has no exact exchange, and usually puts barriers too low. Spin–orbit coupling is left out, but for the levels of free O, OH and halogen atoms, which are from separate first-order PBE0 runs in our DFT code.", "CCSD(T)": "On restricted Hartree–Fock orbitals with a frozen core, in def2-TZVPP, plus MP2's change on going to def2-QZVPP. It isn't extrapolated to a complete basis. Transition metals' outer s and p shells, and the d shells of Ga to Br and In to I, are correlated in these valence bases with no counterpoise correction, which overbinds their saddles and complexes (by up to 26 kJ/mol, or 39%, in a few tests in MP2).", "thermal_terms": "Ideal gases at 1 bar, of rigid rotors with unscaled harmonic vibrations, each in one conformer. The entropy of modes under about 100 cm⁻¹ is damped by Grimme's formula. All the methods share these terms.", "rates": "Transition-state theory from the free reactants over each saddle, with Eckart's tunnelling. That is in series with their meeting, as hard spheres 5 Å across, and with the products' parting, by detailed balance with such a meeting (or for a single product, with its falling apart at kT/h). They're forward rates, in the limit of high pressure, with any complex in a steady state. An error of 10 kJ/mol changes one eightfold at 300 °C. The shared entropies' error can be tenfold too, and isn't in the spread."}, "known_errors": ["Against measurements on small molecules, ωB97M-V missed three of our five marks. Its reaction enthalpies are off by 7 kJ/mol on average (8%) in 27 cases with no transition metal, which passed, and by 20 (24%) in 14 with one, which missed. Its 16 rates of abstraction are off threefold on average, which passed. Its 12 other rates are off twentyfold, and their changes between like cases by 106%, which missed. The worst are its only two of transition metals: Ti(NMe2)4 with NH3 is ten million times too slow, for no known reason, and Fe(CO)4 with H2, which changes spin, 20,000 times too fast. Its 20 activation energies are off by 7 kJ/mol (42%), which missed. In that order CCSD(T), which lacks that Ti case, is off by 6%, 16%, elevenfold, eightfold and 21%. Four more cases have no calculated rate. Nearly all the rates are of silanes and germanes, and none is of Mo, W, Ru, Rh or Ir, nor of an exchange between centres, a silylation, an addition to an oxo or a transfer of O.", "In 47 random cases with a rate, most of them small, a separate search from other random starts gave one over ten times higher in 1 (2%), by 300,000 times, and over ten times lower in 2.", "DFT refines only the potential's lowest saddle for a stage, unless that fails. "], "molecules": {"WO2Cl2": {"spin": "singlet", "charges_e": ["W +0.78"], "dipole_D": 1.84, "symmetry_number": 2}, "HCOOH": {"spin": "singlet", "reacting_bonds": ["H–O 0.97 Å, order 0.95"], "dipole_D": 1.52, "symmetry_number": 1}, "WO(HCOO)(OH)Cl2": {"spin": "singlet", "reacting_bonds": ["W–O 2.05 Å, order 0.72; summed over that group's 2 donor atoms, 1.03", "H–O 0.97 Å, order 0.91"], "charges_e": ["W +0.78"], "dipole_D": 2.54, "symmetry_number": 1}}, "the_parted_bond_in_the_product": "H–O 4.14 Å, order 0.00", "reaction_enthalpy_at_298_K_kJ_mol": {"ωB97M-V": -51.4, "PW6B95-D3(BJ)": -46.3, "PBE0-D3(BJ)": -43.7, "r²SCAN-D4": -52.9, "CCSD(T)": -40.3, "range": "12.6 kJ/mol, 27% of their mean size", "signs": "agree"}, "of_which_zero_point_kJ_mol": 2.7, "reaction_entropy_at_298_K_J_mol_K": -176.2, "ωB97M-V_reaction_free_energy_at_1_bar_kJ_mol": {"100 °C": 14.5, "200 °C": 31.9, "300 °C": 49.0, "400 °C": 65.9}, "paths": [{"whole_spin": "singlet", "tries": 192, "path": "The lowest found. A lower one may exist.", "stages": [{"saddle_between": "an intermediate with both the old and the new bonds and the product, by descents in DFT", "imaginary_mode_cm-1": "53i", "enthalpy_over_the_free_reactants_at_298_K_kJ_mol": {"ωB97M-V": -34.7, "PW6B95-D3(BJ)": -33.1, "PBE0-D3(BJ)": -36.1, "r²SCAN-D4": -43.2, "CCSD(T)": -23.7, "range": "19.5 kJ/mol, 57% of their mean size", "signs": "agree"}, "of_which_zero_point_kJ_mol": 2.0, "entropy_at_298_K_J_mol_K": -182.5, "parting": ["H–O 1.86 Å, order 0.06"], "forming": ["W–O 2.00 Å, order 0.74; summed over that group's 2 donor atoms, 0.80", "H–O 0.98 Å, order 0.88"], "charge_on_the_first_reactants_atoms_e": 0.03, "structure_Å": "W 0.00 0.00 0.00; Cl 0.45 -0.98 2.02; Cl 2.10 0.89 0.06; O -0.66 1.50 -0.85; O 0.13 -1.18 -1.17; O -1.88 -0.26 0.62; C -2.70 0.67 1.05; H -3.68 0.27 1.37; O -2.43 1.86 1.09; H -1.23 2.10 -0.31"}], "lowest_complexes_found": [{"what": "the reactants' complex", "enthalpy_over_the_free_reactants_at_298_K_kJ_mol": {"ωB97M-V": -63.1, "PW6B95-D3(BJ)": -59.2, "PBE0-D3(BJ)": -61.4, "r²SCAN-D4": -64.7, "range": "5.5 kJ/mol, 9% of their mean size", "signs": "agree"}, "entropy_at_298_K_J_mol_K": -170.2, "parting": ["H–O 1.00 Å, order 0.89"], "forming": ["W–O 2.40 Å, order 0.24", "H–O 1.70 Å, order 0.10"], "charge_on_the_first_reactants_atoms_e": -0.12}]}], "rates": {"°C": [100, 200, 300, 400], "log10_rate_constant_cm3_per_molecule_and_s": {"ωB97M-V": [-11.1, -11.9, -12.4, -12.8], "PW6B95-D3(BJ)": [-11.3, -12.1, -12.6, -12.9], "PBE0-D3(BJ)": [-10.9, -11.8, -12.4, -12.7], "r²SCAN-D4": [-10.1, -11.0, -11.7, -12.1], "CCSD(T)": [-12.6, -13.2, -13.5, -13.6], "range": [2.5, 2.2, 1.8, 1.5]}, "ωB97M-V_log10_chance_per_collision": [-1.7, -2.5, -3.1, -3.4], "ωB97M-V_limited_at_300_°C_by": "a saddle", "ωB97M-V_tunnelling_factor_at_the_highest_saddle": [1.0, 1.0, 1.0, 1.0]}, "doubts": ["A single product has to lose its energy in collisions, so at a reactor's low pressure the rate can be far lower, or the product may fall apart in another way.", "Some of these results are doubtful; see the notes after them."], "notes_on_the_results": {"doubts": ["In DFT the singlet path stops at an intermediate, and the rest of the way wasn't followed, so a higher saddle may have been missed.", "Its highest saddle lies below the free reactants in electronic energy, where transition-state theory overstates the rate. No barrier was sought on the way into the complex before it."]}, "run_times": ["search over shapes, conformers and spins, with the learned potential OrbMol-v2, 3 runs (5 to 10 atoms): 15 to 26 s each on 4 vCPUs (AMD EPYC, Intel Xeon).", "ωB97X-D3(BJ) relaxations and vibrations, and single points in four functionals, in PySCF, 2 runs (5 to 10 atoms): 180 to 1,442 s each on 8 vCPUs (AMD EPYC).", "ωB97X-D3(BJ) relaxations and vibrations, and single points in four functionals, in PySCF (5 atoms): 63 s on 4 vCPUs (AMD EPYC).", "search for a reaction's path, with the learned potential OrbMol-v2, 2 runs (10 atoms): 263 to 399 s each on 16 vCPUs (AMD EPYC).", "ωB97X-D3(BJ) saddle search and vibrations, and single points in four functionals, in PySCF, 2 runs (10 atoms): 2,577 to 2,865 s each on 8 vCPUs (AMD EPYC).", "ωB97X-D3(BJ) relaxation of a complex, its vibrations, and single points in four functionals, in PySCF, 2 runs (10 atoms): 1,187 to 1,403 s each on 8 vCPUs (AMD EPYC).", "CCSD(T) in a triple-zeta basis, and MP2 in that and a quadruple-zeta one, in PySCF, 3 runs (10 atoms): 1,519 to 3,836 s each on 16 vCPUs (AMD EPYC).", "CCSD(T) in a triple-zeta basis, and MP2 in that and a quadruple-zeta one, in PySCF (5 atoms): 248 s on 8 vCPUs (AMD EPYC).", "CCSD(T) in a triple-zeta basis, and MP2 in that and a quadruple-zeta one, in PySCF (5 atoms): 26 s on 4 vCPUs (AMD EPYC)."]}